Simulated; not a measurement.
{"what": "One Ar atom of 50 eV hits Si(100)-(2×1), with one H on each dimer atom, at 75° from the normal, as an ion from a plasma would", "aimed_at": "point 1 of an evenly scattered sequence, travelling at 198° from the x axis", "series": "Other records change one of the energy, the projectile, the angle, the aim and the surface.", "method": "Born–Oppenheimer dynamics on r²SCAN forces from plane-wave PAW DFT in VASP, at a cutoff of 400 eV, with the PAW files Si_GW, H_GW and Ar_GW, the Γ point, Gaussian smearing of 0.08 eV and no dipole correction. Our script moved the atoms by velocity Verlet, with a varying time step. The slab was relaxed in r²SCAN, to forces of 0.04 eV/Å, and starts at rest, with no thermal or zero-point motion. The Ar arrives as a neutral atom with 50 eV far from the surface, and stands for an ion that has been neutralised on its way in. The atoms at the slab's back are on weak springs, with friction and a mass of at least 16 daltons, so that they take up the shock as a deep solid would. Atoms over 6.1 Å to the side of the first contact have a weaker friction, which takes up what would have spread sideways, unless the projectile has touched them or they're off their sites. Spin-polarised states are tried as atoms come loose. They're also tried every 70 steps while a bond is broken. If a trial's state is lower, and the atom or group that gains the moment is loose, that gets the difference back as motion, having been pulled back by too high a state. Otherwise the difference is lost. Whatever comes clear of the slab is taken out of the cell, and its energy is corrected for the rest of its way by calculating it and the slab apart. The run ends 60 fs after the last atom had 1 eV or was on its way out, or at a limit of time or steps. It goes on for up to 510 fs after the hardest collision while a halogen, or a projectile heavier than He, is driven in and most of the energy is potential, since it may then rebound. If a bond has changed, an atom other than H is over 2 Å from its place, or the slab has gained or lost an atom, it's then relaxed with its back held, which is a sudden quench. Any fall to another spin state that VASP made by itself, between trials, counts in the total's error.", "surface": "The slab was cut from the bulk crystal, with 7 atomic layers and an H-capped back. The lowest 2 layers and their H are held. This is the flat monohydride, whereas a wafer that was last cleaned in HF is rougher and richer in H. For this impact it was repeated sideways, to 2 times the area and thickened by 2.7 Å of its crystal. The cell is Si₁₄₄H₄₈, over 236 Å², and 13.1 Å thick. Here only 64 atoms count as its back, and the rest are free.", "known_errors": "This is one trajectory, and no yield or mean. The first collision changes smoothly with the aim and the energy, but what leaves and what damage stays can change wholly with a shift of a few tenths of an Å, as a real surface's vibrations would bring. The surface is undamaged, where one under a plasma is soon disordered. The electrons stay in their ground state, so an ion's neutralisation energy and any heating of the electrons are left out. Along the part of its path that lies no more than 1 Å outside the slab, Lindhard and Scharff's formula puts the projectile's loss to them at 4.5 eV (9% of its energy), which is only a rough guide for so slow an atom. The usual cells' sizes and frictions were tested with the learned potential NEP89 and a ZBL repulsion, on 780 impacts of Ar at 25 to 75 eV on 13 surfaces, against cells of about 800 to 1,500 atoms, which for the amorphous ones were wider but no deeper. The projectile's fate was the same in 97%, and the energy that it kept differed by a mean 0.4% of the impact's. Where either cell lost an atom off its top, both lost as many in about 70%. The counts of broken bonds differed by 28% of their mean. This sort of impact hasn't been checked against measurements.", "depths": "Depths count down from the host's top, which is the highest atom of its own elements in the slab at rest, outside any loose molecule, and are negative above that. Bonds are judged by distance.", "first_atoms_near_the_line_of_flight_in_r²SCAN": [{"atom": "H", "depth_Å": -1.4, "off_the_line_by_Å": 1.61, "bonded_to": "1 Si", "its_shortest_bond_Å": 1.49, "Bader_charge_e": -0.62}, {"atom": "H", "depth_Å": -1.4, "off_the_line_by_Å": 0.75, "bonded_to": "1 Si", "its_shortest_bond_Å": 1.49, "Bader_charge_e": -0.62}, {"atom": "Si", "depth_Å": 0.0, "off_the_line_by_Å": 1.61, "bonded_to": "3 Si and 1 H", "its_shortest_bond_Å": 1.49, "Bader_charge_e": 0.69}, {"atom": "Si", "depth_Å": 0.01, "off_the_line_by_Å": 0.48, "bonded_to": "3 Si and 1 H", "its_shortest_bond_Å": 1.49, "Bader_charge_e": 0.57}], "outcome_in_r²SCAN": "The Ar is reflected, and keeps 35.86 eV (71.7% of its energy). Nothing else leaves within 349 fs. Once relaxed, atoms of the slab that have moved by over 1 Å: 1 H (it began 1.4 Å above the host's top). The furthest move is 13.22 Å. Bonds between its remaining atoms that are broken: 1 Si–Si and 1 Si–H. New ones: 2 Si–H (1.57 to 1.58 Å).", "the_trajectory_in_r²SCAN": {"fs": 349, "steps": 384, "the_projectile's_greatest_depth_Å": -1.79, "its_closest_approaches_Å": {"H": 1.72, "Si": 2.01}, "falls_to_a_lower_electronic_state": ["0.10 eV at 120 fs"], "what_came_clear": [{"what": "Ar", "through": "the top", "clear_after_fs": 175, "kinetic_energy_far_away_eV": 35.86, "degrees_from_the_normal": 74, "turned_by_degrees": 31, "cost_of_the_rest_of_its_way_when_taken_out_eV": 0.01}], "greatest_kinetic_energy_of_one_of_the_slab's_atoms_eV": {"Si": {"in_the_trajectory": 1.15, "from_a_head-on_collision_of_two_free_atoms": 48.48}, "H": {"in_the_trajectory": 2.83, "from_a_head-on_collision_of_two_free_atoms": 4.8}}, "where_the_energy_is_at_the_end_eV": {"the_motion_of_all_that_left": 35.86, "the_motion_of_all_that_stayed": 4.66, "potential_energy": 6.03, "taken_up_by_friction": 3.2, "lost_in_changes_of_electronic_state": 0.1, "lost_by_the_total's_error": 0.15}, "some_steps": {"columns": ["fs", "the projectile's depth, Å", "its kinetic energy, eV", "its nearest atom, Å", "the slab's kinetic energy, eV", "the potential energy, eV"], "rows": [[0.8, -4.22, 50.0, "H 3.03", 0.0, 0.0], [5.0, -4.05, 49.99, "H 2.83", 0.0, 0.01], [9.2, -3.88, 49.98, "H 2.77", 0.0, 0.02], [13.4, -3.71, 49.99, "H 2.85", 0.0, 0.0], [17.6, -3.55, 50.01, "H 3.06", 0.0, -0.01], [21.7, -3.38, 50.03, "H 3.40", 0.0, -0.02], [25.9, -3.21, 50.02, "H 3.00", 0.0, -0.01], [30.1, -3.05, 49.93, "H 2.48", 0.0, 0.07], [64.7, -1.92, 40.85, "Si 2.01", 3.24, 5.88], [91.2, -1.82, 36.65, "H 1.93", 4.58, 8.68], [96.9, -1.9, 35.39, "Si 2.05", 5.48, 8.97], [137.1, -3.09, 35.78, "H 2.75", 3.45, 10.31], [175.3, -4.45, 35.86, "H 3.41", 4.46, 8.8], [216.0, null, null, null, 5.65, 7.08], [337.3, null, null, null, 3.19, 7.71]]}}, "the_hardest_collision": {"about": "The step with the greatest force on the projectile, before anything had left. Its potential energy counts from the slab at rest and the projectile far away, and is a single point in each method on r²SCAN's structures. ", "fs": 91.2, "depth_Å": -1.82, "nearest_atom": "H", "distance_Å": 1.93, "r²SCAN_force_eV_per_Å": 8.7, "the_projectile's_kinetic_energy_eV": 36.65, "potential_energy_eV": {"r²SCAN": 8.68, "r²SCAN+rVV10": 8.5, "PBEsol": 7.48, "RPBE": 8.83}, "the_methods'_spread": "1.35 eV, which is 3% of the impact's energy"}, "afterwards": {"about": "The slab was relaxed in r²SCAN to forces of 0.06 eV/Å, which can leave a few tenths of an eV of strain. The lasting energy is that of this slab, and of each atom or group that was taken out, relaxed and at rest, over the untouched slab's and the free projectile's. The other methods' are single points on r²SCAN's structures. One k-point couples the damage to its periodic images, so each method's value includes +0.01 eV, by which a shifted 2×2 mesh changes r²SCAN's on the same structures. Each atom's places are those of its periodic image that began nearest the first contact, which needn't be the one that was pushed.", "lasting_energy_eV (negative is downhill)": {"r²SCAN": 2.81, "r²SCAN+rVV10": 2.8, "PBEsol": 2.54, "RPBE": 2.68}, "methods_on_its_sign": "they agree", "starting_places_with_no_like_atom_within_1_Å": "1 H", "the_furthest_moves_of_over_1_Å": ["H from -5.71 -2.57 1.40 to -10.06 -11.42 -7.41"]}, "starting_structure": {"about": "36 atoms at and beneath the first contact, relaxed in r²SCAN. All places are in Cartesian Å, with x and y from the aim, and z from the host's top. The line of flight crosses x = y = 0 at z = 3.39.", "cell": [[10.872, 10.872, 0.0], [-10.872, 10.872, 0.0], [0.0, 0.0, 27.1]], "r²SCAN_gap_on_these_k-points_eV": 1.33, "atoms": ["H -2.99 0.15 1.40", "H -0.01 -2.83 1.39", "H -0.27 2.87 1.40", "H -5.71 -2.57 1.40", "H -5.44 2.60 1.39", "H 2.71 -0.12 1.39", "H -2.73 -5.55 1.39", "Si -3.37 0.52 0.00", "Si -0.65 3.24 0.00", "Si -6.08 -2.19 0.00", "Si 2.07 -4.91 0.00", "Si 0.37 -3.21 -0.01", "Si -5.07 2.23 -0.01", "Si 3.08 -0.49 -0.01", "Si -2.35 -5.93 -0.01", "Si -2.35 4.94 -0.01", "Si -7.79 -0.49 -0.01", "Si -1.58 1.45 -1.21", "Si -4.29 -1.27 -1.21", "Si 1.14 4.17 -1.21", "Si -4.14 4.01 -1.22", "Si 1.30 -1.42 -1.22", "Si -1.42 -4.14 -1.22", "Si -6.86 1.30 -1.22", "Si -0.14 0.02 -2.45", "Si -2.86 -2.70 -2.45", "Si -2.85 2.73 -2.71", "Si -5.57 0.01 -2.71", "Si 2.58 -2.71 -2.71", "Si -0.14 -5.43 -2.71", "Si -1.50 -1.35 -3.84", "Si 1.22 1.37 -3.84", "Si -4.22 -4.06 -3.84", "Si -4.21 1.37 -4.03", "Si -2.82 -0.02 -5.30", "Si -0.16 -2.68 -5.29"]}, "run_times": ["r²SCAN relaxation in VASP (192 atoms): 1,666 s on 32 vCPUs (AMD EPYC).", "single points of a free atom or molecule in VASP, in several spin states (r²SCAN) (1 atoms): 32 s on 16 vCPUs (AMD EPYC).", "a leg of a r²SCAN trajectory in VASP, 7 runs (193 atoms): 7,300 to 7,839 s each on 32 vCPUs (AMD EPYC, Intel Xeon).", "single points in VASP (r²SCAN, r²SCAN+rVV10, PBEsol, RPBE), 3 runs (192 to 193 atoms): 317 to 630 s each on 32 vCPUs (AMD EPYC).", "single points of a free atom or molecule in VASP, in several spin states (r²SCAN, r²SCAN+rVV10, PBEsol, RPBE) (1 atoms): 54 s on 16 vCPUs (AMD EPYC).", "r²SCAN relaxation in VASP, after an impact (192 atoms): 1,076 s on 32 vCPUs (Intel Xeon).", "single point in VASP (r²SCAN), 2 runs (192 atoms): 379 to 576 s each on 32 vCPUs (AMD EPYC, Intel Xeon).", "r²SCAN single point in VASP, with Bader's charges by critic2 (192 atoms): 299 s on 32 vCPUs (Intel Xeon)."]}